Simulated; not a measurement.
{"property": "migration barrier, by several methods", "host": "InP", "host_structure": "zinc-blende", "defect": "interstitial Be", "charge": 2, "unpaired_electrons": 0, "definition": "The highest point of the lowest path that was found on which the guest can travel without end in at least one direction, counted from the defect's lowest form (a form is a relaxed local minimum), at a fixed charge and spin. As for diffusion in equilibrium, the path needn't pass through that form, though a guest that starts there has to get out of it first. The guest may take a host atom's site while that atom stays beside it (within 3.3 Å for the lowest form, unless the path has a lower one, and about 4.7 Å on the way, or 0.3 Å more in the larger cell). It leaves out the energy to form the defect, and any trapping at others. That path is r²SCAN's, for travel in all three dimensions. Only this charge was tried. It needn't be the stable one at a given Fermi level.", "in_every_method": "The structures are r²SCAN's, in fixed supercells on the host's r²SCAN lattice, and the other methods' values are at those. A method shares the doubts of those that it builds on. There is no zero-point, thermal or spin–orbit term, and the two functionals have no added dispersion term. The values are for supercells with no spin polarisation, and a state with opposite moments on two parts of the defect can be lower. A charged cell has a uniform background, and no correction, which would nearly cancel in a barrier.", "check_against_measurements": "The measured barriers were of guests and vacancies, mostly in silicon, all under 2.1 eV, and none of a halogen. RPA+ and CCSD(T) came no nearer than r²SCAN. The search can miss a lower form or path, which no later method would mend, and a measured barrier can include trapping or be along a harder direction.", "methods": [{"method": "r²SCAN", "program": "dft", "how": "Plane-wave PAW DFT, on the host's r²SCAN lattice, with the supercell fixed and all atoms free. Forms were relaxed from many starts and joined by climbing-image elastic bands, in r²SCAN at 420 eV, in 64 sites with 2×2×2 k-points. The search then went on from its low forms and hops in 216 sites with one mean-value k-point. In all it took 80 relaxations and 47 bands in r²SCAN. r²SCAN's barrier is from single points on the deciding structures, at 520 eV with 2×2×2 k-points. Those runs were made earlier, and aren't among the times below.", "known_error": "It missed 20 measured barriers in covalent semiconductors by 0.11 eV on average (at worst 0.75 too low).", "barrier_eV": 1.05}, {"method": "HSE06", "program": "dft", "how": "r²SCAN's value, plus the change from r²SCAN to HSE06 in self-consistent single points, in 64 sites at 520 eV with 2×2×2 k-points.", "known_error": "It missed 20 measured barriers in covalent semiconductors by 0.14 eV on average (at worst 0.76 too low).", "barrier_eV": 1.08}, {"method": "RPA+ on r²SCAN's orbitals", "program": "dft", "how": "r²SCAN's value, plus the change from r²SCAN to exact exchange with random-phase correlation and a local short-range correction, evaluated once on r²SCAN's orbitals. That is for the whole cell of 64 sites at 500 eV, without the cores' correlation, at the one k-point (½, ½, 0).", "known_error": "It missed 19 measured barriers in covalent semiconductors by 0.11 eV on average (at worst 0.78 too low). Another k-point moved its change by up to 0.24 eV in a test with a small gap, and by 0.03 or less in four others.", "barrier_eV": 1.02, "each_run_with_its_scf": ["19.9 minutes on 32 vCPUs, with 20 GiB", "19.2 minutes on 32 vCPUs, with 20 GiB"]}, {"method": "RPA+ on HSE06's orbitals", "program": "dft", "how": "HSE06's value, plus the change from HSE06 to exact exchange with random-phase correlation and a local short-range correction, evaluated once on HSE06's orbitals. That is for the whole cell of 64 sites at 500 eV, without the cores' correlation, at the one k-point (½, ½, 0).", "known_error": "It missed 20 measured barriers in covalent semiconductors by 0.11 eV on average (at worst 0.77 too low). Other k-points moved its change by up to 0.05 eV in five hops in Si and Ge.", "barrier_eV": 1.03, "each_run_with_its_scf": ["17.8 minutes on 32 vCPUs, with 27 GiB", "23.2 minutes on 32 vCPUs, with 27 GiB"]}, {"method": "CCSD(T) embedded in RPA+", "program": "dft", "how": "The value in RPA+ on HSE06's orbitals, plus the change when coupled cluster with singles, doubles and perturbative triples replaces it for 62 electrons on and around 1 Be, 4 P and 3 In, in the same cell and at the same k-point. It keeps about 8 to 11 virtual natural orbitals for each occupied one, with an MP2 correction for more. The rest of the crystal stays in RPA+.", "known_error": "It missed 20 measured barriers in covalent semiconductors by 0.11 eV on average (at worst 0.73 too low). A larger region or more virtual orbitals moved it by up to 0.03 eV in five simple closed-shell hops.", "barrier_eV": 1.03, "each_run_with_its_scf_and_rpa": ["38.9 minutes on 60 vCPUs, with 52 GiB", "97.1 minutes on 60 vCPUs, with 52 GiB"]}], "warnings_in_those_runs": {"correlation_precision": "With these settings, the correlated method runs partly below double precision."}, "structures": {"about": "r²SCAN's places in the smaller cell, in Å, of the atoms near the change, at the minimum and then at the saddle, where like atoms are paired by nearness. The saddle needn't lie beside the minimum, so the arrows needn't show a single hop, and an atom's periodic image may be nearer to the guest than the place that is shown. A star marks CCSD(T)'s region.", "unit_cell_ang": [[5.907, 0.0, 0.0], [0.0, 5.907, 0.0], [0.0, 0.0, 5.907]], "supercell_ang": [[0.0, 0.0, 11.814], [11.814, 0.0, 0.0], [0.0, 11.814, 0.0]], "atoms": ["Be* 0.00 0.00 0.00 → 0.37 1.34 -0.37", "P* 1.00 1.00 1.72 → 0.97 1.16 1.70", "P* -1.72 1.00 -1.00 → -1.69 1.16 -0.97", "P* 1.00 -1.72 -1.00 → 1.10 -1.88 -1.10", "In* -0.40 2.79 0.40 → -0.73 3.12 0.74", "P* 1.12 4.09 -1.12 → 1.01 3.86 -1.01", "In* -0.39 -0.40 -2.79 → -0.33 -0.45 -2.65", "In* 2.78 -0.40 0.39 → 2.65 -0.45 0.33"]}, "run_times": ["r²SCAN single point, in the DFT code, 2 runs (65 atoms): 23 s each on 16 vCPUs (AMD EPYC).", "HSE06 single point, in the DFT code, 2 runs (65 atoms): 145 to 146 s each on 16 vCPUs (AMD EPYC).", "RPA+ single point on r²SCAN's orbitals, in the DFT code, 2 runs (65 atoms): 1,157 to 1,196 s each on 32 vCPUs (AMD EPYC).", "RPA+ single point on HSE06's orbitals, in the DFT code, 2 runs (65 atoms): 1,066 to 1,394 s each on 32 vCPUs (AMD EPYC).", "CCSD(T) within RPA+ single point on HSE06's orbitals, in the DFT code, with no result, 2 runs (65 atoms): 2,295 to 2,576 s each on 32 vCPUs (AMD EPYC).", "CCSD(T) within RPA+ single point on HSE06's orbitals, in the DFT code, 2 runs (65 atoms): 2,336 to 5,827 s each on 60 vCPUs (AMD EPYC, Intel Xeon)."]}